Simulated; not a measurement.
{"property": "nucleation of a metal on a surface: a small cluster, flat against heaped", "metal": "Sb", "atoms": 5, "substrate": "bare InP(110)", "series": ["Sb clusters on bare InP(110), by the number of atoms", "Clusters of 5 atoms on bare InP(110), by the metal", "Clusters of 5 Sb atoms, by the substrate"], "slab": "The slab was cut from the bulk crystal, with 5 atomic layers and a bare, relaxed back. The lowest 2 are held. Its cell has 60 atoms.", "method": "Plane-wave PAW DFT, with a dipole correction, a 2×2 k-mesh shifted off Γ and 0.03 eV of Gaussian smearing, from which the energies are extrapolated to none. r²SCAN+rVV10 (cutoff 450 eV) chose the structures. PBEsol (420 eV) and rev-vdW-DF2 (420 eV) relaxed those again wherever they give a value, with no wider search. All are on r²SCAN+rVV10's lattice. In the DFT code each final energy had a search for lower electronic states with collinear spins, which doesn't try every magnetic order. There is no spin–orbit, zero-point or thermal term, and no vibrations were calculated. The free atom is in each method's lowest state, which needn't be the real atom's.", "search": "The learned potentials PET-MAD-S v1.6.0 and PET-OMat-S v1.0.0 (with D3) and a third one relaxed 490 random, grown and altered starts, and any that split or came within 4.3 Å of its periodic image was dropped. r²SCAN+rVV10 at 450 eV on a 1×1 k-mesh shifted off Γ began to relax 25 of their low structures, and went on with 5, of which 4 had the full settings. A potential also chose some of the relaxations' steps, but every structure here ends on DFT's own forces (at most 0.06 eV/Å, or 0.08 in the other relaxed methods).", "definitions": "A cluster is heaped if an atom sits on top of others, or stands over 1.2 Å above one and clearly further from the slab, so an upright one counts. Any other is called flat, and can be tilted, puckered or even three-dimensional. Either may be a saddle. One under which a bond of the slab has parted counts apart, as reacted. Reactions, alloying and defects weren't searched for. But for their difference, the energies are of the lower of flat and heaped, and a positive binding is a gain.", "known_errors": "This method missed our own marks against measurements. In r²SCAN+rVV10, dimers' binding on metals had a median error of 47% (0.09 eV; always guessing the measured median gives 34%), too strong in 6 of 14, with the right sign in 10 of 11 changes over 0.1 eV. Lone atoms' binding, nearly all on metals, had a median error of 26% (0.53 eV; always guessing the measured median gives 15%), too strong in 21 of 26, with the right sign in 48 of 62 changes over 0.1 eV. Whether the flat cluster of six is the lower gave the observed wetting in 50 of 59 pairs, and wrongly said 'wets' in 9 and 'does not wet' in 0, while guessing that metals alone are wetted gets 50. No nitride, silica or passivated face was among these. A search of twice the effort from another seed, on 25 random pairs of this sort, ended over 0.1 eV lower for 8 of 129 structures and as much higher for 1 (by at most 1.2 eV, or 11% of that one's binding against free atoms). It found 6 forms that the first hadn't, and missed 3. With a denser mesh (and a metal one layer thicker) or a wider sheet, the binding per atom of 12 clusters of four against free atoms moved by at most 0.09 eV (2%). Heaped less flat moved by at most 0.11 eV (10% of its mean size), but for one case whose new search missed the lowest heap, by 2.0 eV.", "note": "Its flat form's atoms differ in height by 1.1 Å, so that form isn't a level layer.", "energies_eV": {"heaped less flat, for the whole cluster (positive if flat is lower)": {"r²SCAN+rVV10": 0.05, "PBEsol": -0.05, "rev-vdW-DF2": -0.11}, "binding per atom, against lone adatoms": {"r²SCAN+rVV10": 0.75, "PBEsol": 0.77, "rev-vdW-DF2": 0.71}, "binding of the last atom, against a lone adatom": {"r²SCAN+rVV10": 0.55, "PBEsol": 0.56, "rev-vdW-DF2": 0.47}, "binding per atom, against free atoms": {"r²SCAN+rVV10": 2.77, "PBEsol": 3.02, "rev-vdW-DF2": 2.89}, "binding against two clusters, of 3 and 2 atoms": {"r²SCAN+rVV10": 1.4, "PBEsol": 1.35, "rev-vdW-DF2": 1.4}}, "agreement_on_the_sign": {"heaped less flat, for the whole cluster (positive if flat is lower)": "too close to tell, as a value is within 0.05 eV of zero", "binding per atom, against lone adatoms": "all 3 methods agree"}, "structures_in_r²SCAN+rVV10": {"surface_cell_ang": [[12.49, 0.0], [0.0, 11.77]], "flat": {"shape": "three-dimensional", "raised_atoms": 0, "distances_between_neighbours_ang": [2.82, 2.88, 2.88, 2.91, 3.45], "each_atom's_nearest_in_the_slab_ang": ["In 2.87", "In 2.86", "P 2.54", "P 2.52", "P 2.58, In 2.96"], "heights_over_the_clean_slab's_highest_atom_but_H_ang": [2.29, 2.58, 1.85, 1.96, 1.48], "largest_move_of_a_slab_atom_but_H_ang": 0.87, "bader_charge_e": 0.24, "atoms'_Hirshfeld_moments_muB": [0.0, 0.0, 0.1, 0.7, 0.0], "moment_of_the_cell_muB": 1.0, "highest_filled_and_lowest_empty_level_on_the_mesh_from_the_vacuum_eV": [-5.0, -4.05], "binding_within_the_cluster_lifted_off_and_frozen_eV": 7.7, "binding_of_that_frozen_cluster_to_the_slab_eV": 6.17, "distance_to_its_periodic_image_ang": 5.7, "atoms_from_its_middle_ang": ["Sb 2.19 -1.47 0.26", "Sb -0.47 -0.39 0.55", "Sb 0.29 2.32 -0.19", "Sb 0.44 -3.65 -0.07", "Sb -2.44 3.18 -0.55"], "nearest_slab_atoms_ang": ["P 0.63 -4.85 -2.28", "P 0.82 1.36 -2.47", "P -3.15 1.42 -2.30", "In -1.16 -0.26 -2.22", "In 2.92 -0.15 -2.18", "In -1.66 5.46 -2.27"]}, "heaped": {"shape": "three-dimensional", "raised_atoms": 1, "distances_between_neighbours_ang": [2.85, 2.89, 2.89, 2.9, 2.91], "each_atom's_nearest_in_the_slab_ang": ["P 2.51", "P 2.53", "P 2.60, In 2.96", "In 3.94", "In 2.78"], "heights_over_the_clean_slab's_highest_atom_but_H_ang": [1.56, 1.8, 1.59, 3.35, 2.02], "largest_move_of_a_slab_atom_but_H_ang": 0.78, "bader_charge_e": 0.39, "atoms'_Hirshfeld_moments_muB": [0.0, 0.0, 0.0, 0.1, 0.0], "moment_of_the_cell_muB": 1.0, "highest_filled_and_lowest_empty_level_on_the_mesh_from_the_vacuum_eV": [-4.43, -3.8], "binding_within_the_cluster_lifted_off_and_frozen_eV": 8.33, "binding_of_that_frozen_cluster_to_the_slab_eV": 5.48, "distance_to_its_periodic_image_ang": 6.8, "atoms_from_its_middle_ang": ["Sb 0.73 2.38 -0.50", "Sb -2.16 2.14 -0.27", "Sb 2.30 -2.83 -0.48", "Sb -0.41 0.41 1.29", "Sb -0.47 -2.10 -0.05"], "nearest_slab_atoms_ang": ["P 1.25 0.91 -2.47", "P -2.73 0.83 -2.35", "P 1.49 -4.62 -2.18", "In -0.70 -0.75 -2.46", "In 3.35 -0.66 -2.20"]}}, "lone_adatom": {"binding_against_the_free_atom_eV": {"r²SCAN+rVV10": 2.02, "PBEsol": 2.25, "rev-vdW-DF2": 2.18}, "in_r²SCAN+rVV10": {"each_atom's_nearest_in_the_slab_ang": ["P 2.59"], "heights_over_the_clean_slab's_highest_atom_but_H_ang": [1.0], "largest_move_of_a_slab_atom_but_H_ang": 0.43, "bader_charge_e": 0.03, "atoms'_Hirshfeld_moments_muB": [0.6], "moment_of_the_cell_muB": 1.0, "highest_filled_and_lowest_empty_level_on_the_mesh_from_the_vacuum_eV": [-5.3, -4.4]}}, "free_atom's_unpaired_electrons": {"r²SCAN+rVV10": 3.0, "PBEsol": 3.0, "rev-vdW-DF2": 3.0, "HSE06+D3(BJ)": 3.0}, "clean_slab_in_r²SCAN+rVV10": {"band_edges_from_the_vacuum_on_a_2x2_mesh_through_Gamma_eV": [-5.41, -4.07]}, "other_runs": "Those of the lone adatom, the clean slab and the other references are in this pair's record of two atoms, and each smaller cluster's in its own.", "run_times": ["relaxations with a learned potential, and not DFT, 5 runs (65 atoms): 1 to 20 s each on one shared H100.", "search for a cluster's structures on the learned potential PET-MAD-S v1.6.0 (65 atoms): 386 s on 8 vCPUs (AMD EPYC).", "search for a cluster's structures on the learned potential PET-OMat-S v1.0.0 (65 atoms): 282 s on 8 vCPUs (AMD EPYC).", "r²SCAN+rVV10 points of a first look at a cluster, in the DFT code, 12 runs (65 atoms): 10 to 11 s each on one H100.", "r²SCAN+rVV10 points of a first look at a cluster (first steps chosen on PET-MAD-S v1.6.0, corrected to them), in the DFT code, 6 runs (65 atoms): 18 to 19 s each on one H100.", "r²SCAN+rVV10 points of a first look at a cluster (first steps chosen on PET-OMat-S v1.0.0, corrected to them), in the DFT code, 7 runs (65 atoms): 16 to 17 s each on one H100.", "r²SCAN+rVV10 points that relax a cluster (first steps chosen on PET-MAD-S v1.6.0, corrected to them), in the DFT code (65 atoms): 21 s on one H100.", "r²SCAN+rVV10 points that relax a cluster, in the DFT code, 2 runs (65 atoms): 9 s each on one H100.", "r²SCAN+rVV10 points that relax a cluster (first steps chosen on PET-OMat-S v1.0.0, corrected to them), in the DFT code, 2 runs (65 atoms): 19 to 20 s each on one H100.", "r²SCAN+rVV10 points that relax a cluster, with the search for lower states (first steps chosen on PET-MAD-S v1.6.0, corrected to them), in the DFT code (65 atoms): 23 s on one H100.", "r²SCAN+rVV10 points that relax a cluster, with the search for lower states, in the DFT code, 2 runs (65 atoms): 16 s each on one H100.", "r²SCAN+rVV10 points that relax a cluster, with the search for lower states (first steps chosen on PET-OMat-S v1.0.0, corrected to them), in the DFT code (65 atoms): 35 s on one H100.", "PBEsol points that relax a cluster, with the search for lower states (first steps chosen on PET-MAD-S v1.6.0, corrected to them), in the DFT code (65 atoms): 23 s on one H100.", "rev-vdW-DF2 points that relax a cluster, with the search for lower states (first steps chosen on PET-MAD-S v1.6.0, corrected to them), in the DFT code (65 atoms): 30 s on one H100.", "r²SCAN+rVV10 single points of a cluster lifted off its slab, with the search for lower states, in the DFT code, 2 runs (5 atoms): 10 to 11 s each on one H100.", "PBEsol points that relax a cluster, with the search for lower states (first steps chosen on PET-OMat-S v1.0.0, corrected to them), in the DFT code (65 atoms): 20 s on one H100.", "rev-vdW-DF2 points that relax a cluster, with the search for lower states (first steps chosen on PET-OMat-S v1.0.0, corrected to them), in the DFT code (65 atoms): 23 s on one H100."]}